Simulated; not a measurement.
{"reaction": "WCl5 + Si(O)(OSiH3)2 → W(OSiCl(OSiH3)2)Cl4", "site": "Si(O)(OSiH3)2 stands for a silanone, which is an Si=O. The surface is silica.", "what": "Addition across Si=O. It breaks W–Cl, and makes W–O and Si–Cl.", "about": "In area-selective deposition, unwanted growth often starts at a few sites or flaws of the surface that should stay bare. This is one first reaction at such a site, of a precursor, a fragment of one, an inhibitor, a co-reactant or a by-product. The second reactant is a small molecule that stands for one site of a surface, and its other groups only cap the bonds that would go on into the solid. It's free in the gas, so it lacks the solid's stiffness, crowding and neighbouring sites, and a cap that bends round and binds can set a value or a trend. Each molecule is taken as a monomer, though some dimerise, as many of Al's do. The entropies and rates are those of two free molecules, so they don't give a chance of sticking to a surface. The reaction was listed by rule, so the same pair may react faster in another way, and its molecules may never have been made. A complex may be held by a cap, and needn't be the lowest. Formulas show which atoms were joined at the start, and no multiple bonds.", "method": {"program": "PySCF 2.15.1, in Gaussian basis sets with density fitting. Elements beyond Kr have scalar-relativistic core potentials, and lighter ones no relativity.", "search": "The learned potential OrbMol-v2 searched each molecule's shapes, conformers and spins. It sought the path from random guesses with the bonds half made, and by drawing the free molecules together, and followed each saddle down on both sides. Isomers of one complex are taken to interconvert freely.", "structures": "The lowest few forms of each molecule and the lowest path's saddles were relaxed in ωB97X-D3(BJ), in def2-TZVP with def2-SVP on C and H. So were that path's intermediates, and the reactants' complex and the deepest one where the potential binds them by over 34 kJ/mol, in one whole spin. That functional also gave the harmonic vibrations (by finite differences), the dipoles, the Mayer bond orders and the Hirshfeld charges, whose free atoms are spherical, spin-restricted Hartree–Fock ones.", "energies": "Single points on those structures in def2-TZVPD, with no counterpoise correction. ωB97M-V is the main method, and each molecule has the spin that is lowest in it. Open shells are unrestricted, and so is a singlet saddle, pair's complex or molecule with a partly filled d shell, where ωB97X-D3(BJ) finds that lower. Those states were tested for stability only in that functional, from which the others start. The d⁰ molecules of Cr, Ru and Os were tested too, unless a doubt says otherwise, but are taken as open shells only where all four functionals prefer that by 8 kJ/mol or more, since exact exchange favours it. Other singlet molecules are restricted and untested. r²SCAN has no exact exchange, and usually puts barriers too low. Spin–orbit coupling is left out, but for the levels of free O, OH and halogen atoms, which are from separate first-order PBE0 runs in our DFT code.", "thermal_terms": "Ideal gases at 1 bar, of rigid rotors with unscaled harmonic vibrations, each in one conformer. The entropy of modes under about 100 cm⁻¹ is damped by Grimme's formula. All the methods share these terms.", "rates": "Transition-state theory from the free reactants over each saddle, with Eckart's tunnelling. That is in series with their meeting, as hard spheres 5 Å across, and with the products' parting, by detailed balance with such a meeting (or for a single product, with its falling apart at kT/h). They're forward rates, in the limit of high pressure, with any complex in a steady state. An error of 10 kJ/mol changes one eightfold at 300 °C. The shared entropies' error can be tenfold too, and isn't in the spread."}, "known_errors": ["Against measurements on small molecules, ωB97M-V missed three of our five marks. Its reaction enthalpies are off by 7 kJ/mol on average (8%) in 27 cases with no transition metal, which passed, and by 20 (24%) in 14 with one, which missed. Its 16 rates of abstraction are off threefold on average, which passed. Its 12 other rates are off twentyfold, and their changes between like cases by 106%, which missed. The worst are its only two of transition metals: Ti(NMe2)4 with NH3 is ten million times too slow, for no known reason, and Fe(CO)4 with H2, which changes spin, 20,000 times too fast. Its 20 activation energies are off by 7 kJ/mol (42%), which missed. In that order CCSD(T), which lacks that Ti case, is off by 6%, 16%, elevenfold, eightfold and 21%. Four more cases have no calculated rate. Nearly all the rates are of silanes and germanes, and none is of Mo, W, Ru, Rh or Ir, nor of an exchange between centres, a silylation, an addition to an oxo or a transfer of O.", "In 47 random cases with a rate, most of them small, a separate search from other random starts gave one over ten times higher in 1 (2%), by 300,000 times, and over ten times lower in 2.", "DFT refines only the potential's lowest saddle for a stage, unless that fails. ", "No site's model was checked against a measurement on a surface. So a small difference between two sites may be chance."], "molecules": {"WCl5": {"spin": "doublet", "reacting_bonds": ["W–Cl 2.30 Å, order 1.10"], "charges_e": ["W +0.51"], "dipole_D": 0.77, "symmetry_number": 6}, "Si(O)(OSiH3)2": {"spin": "singlet", "dipole_D": 2.97, "symmetry_number": 2}, "W(OSiCl(OSiH3)2)Cl4": {"spin": "doublet", "reacting_bonds": ["W–O 1.80 Å, order 1.24", "Si–Cl 2.01 Å, order 1.29"], "charges_e": ["W +0.61", "Si +0.56"], "dipole_D": 2.33, "symmetry_number": 1}}, "the_parted_bond_in_the_product": "W–Cl 4.71 Å, order 0.00", "reaction_enthalpy_at_298_K_kJ_mol": {"ωB97M-V": -332.4, "PW6B95-D3(BJ)": -326.6, "PBE0-D3(BJ)": -327.3, "r²SCAN-D4": -316.9, "range": "15.5 kJ/mol, 5% of their mean size", "signs": "agree"}, "of_which_zero_point_kJ_mol": 7.7, "reaction_entropy_at_298_K_J_mol_K": -189.8, "ωB97M-V_reaction_free_energy_at_1_bar_kJ_mol": {"100 °C": -261.3, "200 °C": -242.1, "300 °C": -223.2, "400 °C": -204.4}, "paths": [{"whole_spin": "doublet", "tries": 88, "path": "The lowest found. A lower one may exist.", "stages": [{"no_barrier": "On the potential the free reactants can fall together into the product with no barrier. ωB97X-D3(BJ) single points at 26 places on that approach, from +3 to -341 kJ/mol over those molecules in their lowest spins, show none over 4 kJ/mol, though one between two of them wouldn't show, and that functional and basis tend to bind more than ωB97M-V does."}], "lowest_complexes_found": [{"what": "the reactants' complex", "enthalpy_over_the_free_reactants_at_298_K_kJ_mol": {"ωB97M-V": -57.9, "PW6B95-D3(BJ)": -67.9, "PBE0-D3(BJ)": -67.2, "r²SCAN-D4": -63.2, "range": "10.0 kJ/mol, 16% of their mean size", "signs": "agree"}, "entropy_at_298_K_J_mol_K": -197.3, "parting": ["W–Cl 2.49 Å, order 0.61"], "forming": ["W–O 3.80 Å, order 0.00", "Si–Cl 2.27 Å, order 0.61"], "other_bonds_between_the_two": ["W–Si 3.25 Å, order 0.18", "W–H 1.94 Å, order 0.32"], "charge_on_the_first_reactants_atoms_e": 0.24, "spin_on_them": 0.98}]}], "rates": {"no_saddle": "The methods enter only by the reaction's free energy, so their agreement says nothing of the rate's error.", "°C": [100, 200, 300, 400], "log10_rate_constant_cm3_per_molecule_and_s": {"hard spheres": [-9.7, -9.6, -9.6, -9.5]}, "ωB97M-V_log10_chance_per_collision": [0.0, 0.0, 0.0, 0.0], "ωB97M-V_limited_at_300_°C_by": "the reactants' meeting, so this is only a ceiling, and the need to line up can make the real rate far lower"}, "doubts": ["An open 5d shell has strong spin–orbit coupling, which is left out, and can move these energies by tens of kJ/mol."], "run_times": ["search over shapes, conformers and spins, with the learned potential OrbMol-v2, 3 runs (6 to 18 atoms): 28 to 86 s each on 4 vCPUs (AMD EPYC).", "ωB97X-D3(BJ) relaxations and vibrations, and single points in four functionals, in PySCF (6 atoms): 1,793 s on 16 vCPUs (AMD EPYC).", "ωB97X-D3(BJ) relaxations and vibrations, and single points in four functionals, in PySCF (12 atoms): 532 s on 8 vCPUs (AMD EPYC).", "ωB97X-D3(BJ) relaxations and vibrations, and single points in four functionals, in PySCF (18 atoms): 5,384 s on 32 vCPUs (AMD EPYC).", "search for a reaction's path, with the learned potential OrbMol-v2 (18 atoms): 428 s on 16 vCPUs (AMD EPYC).", "ωB97X-D3(BJ) single points along a path, in PySCF (18 atoms): 6,503 s on 32 vCPUs (AMD EPYC).", "ωB97X-D3(BJ) relaxation of a complex, its vibrations, and single points in four functionals, in PySCF (18 atoms): 5,851 s on 32 vCPUs (AMD EPYC)."]}